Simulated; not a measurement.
{"property": "energy of slip along a plane", "host": "SiC", "host_structure": "zinc-blende", "slip": "slip by 1/6[1 1 -2] on (1 1 1), in the glide set", "condition": "−3% of normal strain", "series": ["The slip by 1/6[1 1 -2] on (1 1 1), in the glide set in zinc-blende SiC, by normal strain"], "definition": "It's the generalised stacking-fault energy: the excess over the perfect crystal, for each unit of area, as the crystal above a plane slips on that below. Its highest value is the unstable fault energy, and isn't a dislocation's Peierls barrier. On the straight path the atoms and the cell relax only along the normal. No atom relaxes along the vector, and the plane keeps its smallest cell, so a lower route may exist. The strain lies along the normal, with the plane's lattice held. Every functional's energy is at r²SCAN's constant normal stress, and counts the work done against that, which is most of the strain's effect, so their agreement on it says little.", "method": "r²SCAN, with plane waves and PAW, in a leaning periodic cell of 18 atoms with no vacuum, and one slip plane in its 22 Å. The learned potential PET-MAD mapped 77 shifts, up to 0.6 Å to either side of the straight path, in the unstrained neutral crystal. It found no route over 4% lower, and r²SCAN's top fell by under 2% when it was shaken and freed sideways. The plane waves faded out smoothly about a cutoff of 390 eV, with Gaussian smearing of 0.05 eV, and energies are taken to zero width. It was relaxed on 9×9×1 k-points, and its energy is on 15×15×1. The DFT code's search for lower electronic states ran on each final structure, and included magnetic ones. HSE06, PBEsol and LDA repeated the highest points and the end as single points on r²SCAN's structures, at 390, 390 and 390 eV. The structures were scaled by 1.000 for PBEsol and 0.994 for LDA, which brings the pure host to that functional's own volume. HSE06 took the coarser mesh, and its energies add r²SCAN's change from that to the finer one. There is no spin–orbit coupling, and no vibration or temperature. Neighbours are listed out to 2.30 Å, or to 1.22 times the nearest one's distance if that is more.", "known_errors": "The energy of slip hasn't been checked against measurements. Cells half as long again moved six curves' tops by 0.3% on average. A search on a wider grid, with about four times the points, found no lower unbroken path for any of 20 curves drawn at random. The effect of strain or of carriers hasn't been checked against measurements.", "geometry_r2SCAN": {"vector_in_the_printed_cells_ang": [1.54, 0.889, 0.0], "its_length_ang": 1.778, "gap_between_the_atomic_planes_ang": 0.594}, "straight_path": {"highest_energy_mJ_per_m2": {"r2SCAN": 3299, "HSE06": 3372, "PBEsol": 3163, "LDA": 3262}, "agreement": "The methods agree on the sign. They span 209, or 6% of their mean size.", "its_share_of_the_vector": 0.5, "steepest_slope_r2SCAN_GPa": 58.8, "curve_r2SCAN": {"share_of_the_vector": [0.1, 0.2, 0.3, 0.4, 0.5, 0.6, 0.7, 0.8, 0.9, 1.0], "energy_mJ_per_m2": [469, 1448, 2418, 3072, 3299, 3075, 2427, 1473, 507, 44.5], "restoring_stress_GPa": [46.5, 58.68, 47.53, 25.09, 0.13, -24.94, -46.85, -57.76, -45.89, 0.0], "expansion_along_the_normal_ang": [0.02, 0.05, 0.09, 0.12, 0.12, 0.12, 0.09, 0.06, 0.03, 0.02], "gap_on_the_mesh_eV": [1.58, 0.75, 0.11, 0.0, 0.0, 0.0, 0.22, 0.84, 1.58, 1.91], "shortest_distance_across_the_plane_ang": ["C–Si 1.81", "C–Si 1.76", "C–Si 1.74", "C–Si 1.73", "C–Si 1.73", "C–Si 1.73", "C–Si 1.74", "C–Si 1.76", "C–Si 1.81", "C–Si 1.88"]}, "at_the_highest_point_r2SCAN": {"on_the_coarser_mesh_mJ_per_m2": 3297, "nearest_inequivalent_atoms": [{"element": "C", "height_ang": -2.8, "neighbours_ang": "1 Si at 1.844, 3 Si at 1.875", "bader_charge_e": -2.91}, {"element": "Si", "height_ang": -2.21, "neighbours_ang": "1 C at 1.820, 3 C at 1.875", "bader_charge_e": 2.93}, {"element": "C", "height_ang": -0.39, "neighbours_ang": "2 Si at 1.726, 1 Si at 1.820", "bader_charge_e": -2.84}, {"element": "Si", "height_ang": 0.39, "neighbours_ang": "2 C at 1.726, 1 C at 1.821", "bader_charge_e": 2.85}, {"element": "C", "height_ang": 2.21, "neighbours_ang": "1 Si at 1.821, 3 Si at 1.874", "bader_charge_e": -2.94}, {"element": "Si", "height_ang": 2.8, "neighbours_ang": "1 C at 1.838, 3 C at 1.874", "bader_charge_e": 2.93}], "cell_ang": [[3.08, 0.0, 0.0], [1.54, 2.668, 0.0], [0.77, 0.445, 22.083]], "atoms_ang": ["Si 1.540 0.889 0.323", "C 1.540 0.889 2.167", "Si 3.080 1.779 2.763", "C 3.080 1.779 4.607", "Si 4.621 2.668 5.203", "C 4.621 2.668 7.047", "Si 1.540 0.889 7.641", "C 1.540 0.889 9.461", "Si 3.851 2.223 10.239", "C 3.851 2.223 12.060", "Si 0.770 0.445 12.651", "C 0.770 0.445 14.489", "Si 2.310 1.334 15.090", "C 2.310 1.334 16.930", "Si 3.851 2.223 17.529", "C 3.851 2.223 19.370", "Si 0.770 0.445 19.967", "C 0.770 0.445 21.810"]}}, "energy_at_the_straight_path's_end_mJ_per_m2": {"r2SCAN": 44.5, "HSE06": 29.8, "PBEsol": 23.1, "LDA": 25.7}, "perfect_crystal_r2SCAN": {"space_group": "F-43m (216)", "unstrained_cell_to_which_the_indices_refer": {"a_ang": 4.356, "b_ang": 4.356, "c_ang": 4.356, "alpha": 90.0, "beta": 90.0, "gamma": 90.0}, "bulk_modulus_at_fixed_shape_and_sites_GPa": 227, "unstrained_gap_eV": 1.72, "stress_xx_yy_zz_GPa_tension_positive": [-1.9, -1.9, -18.4], "atoms": [{"element": "Si", "neighbours_ang": "1 C at 1.846, 3 C at 1.875", "bader_charge_e": 2.92}, {"element": "C", "neighbours_ang": "1 Si at 1.846, 3 Si at 1.875", "bader_charge_e": -2.92}]}, "run_times": ["r²SCAN relaxation of the perfect crystal, in the DFT code (2 atoms): 8 s on 8 vCPUs (AMD EPYC).", "a search of paths of slip on the learned potential PET-MAD (10 atoms): 20 s on 16 vCPUs (AMD EPYC).", "r²SCAN single points of the perfect crystal, in the DFT code (18 atoms): 19 s on 8 vCPUs (AMD EPYC).", "r²SCAN relaxations and single points along a slip, in the DFT code, 2 runs (18 atoms): 100 to 326 s each on 16 vCPUs (Intel Xeon).", "HSE06 single points on r²SCAN's structures, in the DFT code (18 atoms): 318 s on 16 vCPUs (Intel Xeon).", "PBEsol search for the perfect crystal's volume, in the DFT code (2 atoms): 3 s on 8 vCPUs (AMD EPYC).", "PBEsol single points on r²SCAN's structures, in the DFT code (18 atoms): 20 s on 16 vCPUs (AMD EPYC).", "LDA search for the perfect crystal's volume, in the DFT code (2 atoms): 4 s on 8 vCPUs (AMD EPYC).", "LDA single points on r²SCAN's structures, in the DFT code (18 atoms): 22 s on 16 vCPUs (AMD EPYC)."]}